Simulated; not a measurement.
{"formula": "Fr4NaCl5", "space_group": "R-3m", "property": "effective masses", "method": {"name": "r²SCAN+rVV10 without spin–orbit coupling or phonons, as the bare bands' conductivity masses, averaged over each edge's carriers at 300 K", "program": "The DFT code and BoltzTraP2 26.3.1"}, "notes": ["A carrier's mass is the harmonic mean over directions.", "The distance to the next band is the least at one k-point, among the states within 0.1 eV of the edge.", "Spin–orbit coupling on its heavy atoms can change the masses markedly.", "Coordinates of k are in the reciprocal axes of the conventional cell.", "The remaining notes are on the crystal's structure and ground state.", "Nearly all the compounds of Fr from which the hull is built are copies of like elements' compounds, so a missing competing phase is likelier than usual.", "The gap of a halide in r²SCAN+rVV10 is typically 25 to 35% too narrow, by our tests."], "caution": "Some of these results are doubtful; see the notes after them.", "structure": {"cell": {"a": 4.667, "c": 61.477}, "sites": [["Fr", "6c", 0, 0, 0.2028], ["Fr", "6c", 0, 0, 0.3915], ["Na", "3a", 0, 0, 0], ["Cl", "3b", 0, 0, 0.5], ["Cl", "6c", 0, 0, 0.0943], ["Cl", "6c", 0, 0, 0.3114]], "relaxed_in": "r²SCAN+rVV10", "starting_structure": "a guess, made by putting other elements into another crystal's structure, with its cell estimated from like compounds, by learned potentials and a fit to DFT's volumes"}, "values": {"electron_mass_mₑ": 0.37, "electron_masses_by_direction_mₑ": {"in the ab plane": 0.35, "along c": 0.41}, "electron_density_of_states_mass_mₑ": 0.36, "effective_density_of_conduction_states_at_300_K_per_cm3": 5.5e+18, "conduction_bottom_at": "Γ", "distance_to_the_next_conduction_band_eV": 0.29, "hole_mass_mₑ": 25, "hole_masses_by_direction_mₑ": {"in the ab plane": 27, "along c": 22}, "hole_density_of_states_mass_mₑ": 23, "effective_density_of_valence_states_at_300_K_per_cm3": 2.8e+21, "valence_top_at": "zone-boundary point k = (0.5, 0, 0.5)", "distance_to_the_next_valence_band_eV": 0.0}, "ground_state": {"method": "r²SCAN+rVV10", "program": "dft", "energy_above_hull_meV_per_atom": 83, "magnetic_order": "none"}, "notes_on_the_results": {"notes": ["The interpolation failed our checks on a uniform k-mesh of 169 points, so these masses are from one of 400, with any finer points near the band edges."], "on_the_method": {"known_error": "We have no test on bands as narrow as its holes', whose masses depend strongly on the functional, and whose real carriers often hop as small polarons, while in our tests the electrons' masses of 12 semiconductors were 8% off HSE06's."}}, "run_times": {"this_property": ["r²SCAN+rVV10 single point with band energies, 3 runs (10 atoms, 25 k-points): from 44 s (bands at 1 k-point) to 94 s (bands at 21 k-points) on 4 vCPUs (Intel Xeon), summing to 3.6 min.", "r²SCAN+rVV10 single point with band energies, 10 runs (10 atoms, 25 k-points): from 16 s (bands at 53 k-points) to 80 s (bands at 602 k-points) on 16 vCPUs, summing to 7.0 min.", "BoltzTraP2, band interpolation and Boltzmann transport, 2 runs (10 atoms, 12 bands): 10 s (109 irreducible k-points) and 39 s (1,032 irreducible k-points) on 4 vCPUs (Intel Xeon).", "Together these used 2.2 vCPU-hours."]}}